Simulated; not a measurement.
{"formula": "TlGdP2S6", "space_group": "P2_1", "property": "Bader charges", "method": {"name": "r²SCAN+rVV10, with Bader's analysis of the density", "program": "our DFT code", "known_error": "In our tests on over 100 crystals, our DFT code's and VASP's mean charges of an element differed by 0.01 e in the median, and by about 0.3 e at most, in perchlorates, where our DFT code's match a calculation with all the electrons."}, "notes": ["Sites are numbered by element in the order of the structure's list, and are given only where an element's atoms differ by 0.05 e or more.", "A Bader charge is not an oxidation state: in a salt it's usually smaller, and in an alloy it also counts how the atoms share the space.", "Our own script averages the atoms' charges, and gives any maximum of the density on a bond between two like atoms of a non-metal or metalloid to those atoms.", "The values leave out spin–orbit coupling.", "The remaining notes are on the crystal's structure and ground state.", "The gap in r²SCAN+rVV10 is typically 20 to 30% too narrow, by our tests.", "With spin–orbit coupling a gap in r²SCAN+rVV10 is usually too narrow, so it needn't be nearer the real one than the gap without.", "r²SCAN+rVV10 can choose the wrong magnetic order, or give one to a crystal that really has none."], "caution": "The crystal's structure or ground state is in some doubt; see the notes after the results.", "values": {"mean_charges_e": {"Tl": 0.68, "Gd": 1.96, "P": 1.38, "S": -0.9}, "charges_of_unlike_sites_e": {"P1": 1.26, "P2": 1.5}, "mean_basin_volumes_Å3": {"Tl": 28.9, "Gd": 16.8, "P": 10.7, "S": 27.7}}, "structure": {"cell": {"a": 6.477, "b": 7.298, "c": 9.877, "beta": 91.76}, "sites": [["Tl", "2a", 0.1869, 0, -0.0042], ["Gd", "2a", 0.2878, 0.775, 0.4979], ["P", "2a", 0.1778, 0.2828, 0.3269], ["P", "2a", 0.3068, 0.5103, 0.2052], ["S", "2a", 0.0997, 0.7114, 0.2327], ["S", "2a", 0.0918, 0.6944, 0.7535], ["S", "2a", 0.1332, 0.401, 0.5122], ["S", "2a", 0.3409, 0.4237, 0.0178], ["S", "2a", 0.4082, 0.0899, 0.3316], ["S", "2a", 0.4366, 0.0803, 0.6768]], "relaxed_in": "r²SCAN+rVV10", "starting_structure": "a guess, made by putting other elements into another crystal's structure, and relaxing or resizing it with learned potentials"}, "ground_state": {"method": "r²SCAN+rVV10", "program": "our DFT code", "energy_above_hull_meV_per_atom": 0, "magnetic_order": "ferromagnetic", "kind_of_order_is_decided_in_this_method": false}, "notes_on_the_results": {"notes": ["The remaining notes are on the crystal's structure and ground state.", "The magnetic order is undecided, since the lowest states are too close to rank with confidence."]}, "run_times": {"this_property": ["Our DFT code, r²SCAN+rVV10 single point with Bader charges (20 atoms, 100 k-points, spin-polarised): 69 s on 16 vCPUs (AMD EPYC)."]}}